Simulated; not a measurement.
{"interface": "coincidence interface of Ir(111) with Ti-terminated TiN(111)", "series": ["Clean interfaces of Ir(111) with liners and caps", "Clean interfaces of conductors with Ti-terminated TiN(111)"], "method": "Plane-wave PAW r²SCAN in our DFT code, at 0 K, with a smooth cutoff centred on 570 eV. The cell is a superlattice of 187 atoms and 102 Å², with no vacuum. The wire, Ir, has its own lattice, and its partner is strained to fit. The atoms and the period were relaxed with 3×3 k-points in the plane and 0.25 eV of Gaussian smearing. The works are from single points with 4×4 k-points and 0.2 eV, extrapolated to no smearing, each with a search for lower electronic states, magnetic ones included. The superlattice's k-points are staggered along z on purpose, for which our DFT code can warn of an asymmetric mesh. A parted cell has 13 Å of vacuum and a dipole correction, and was shaken and relaxed, with the atoms at the superlattice's second interface held. No reconstruction of a bare face was searched for. r²SCAN+rVV10, PBEsol and RPBE are single points on those structures, scaled to their own volumes of Ir.", "search": "The learned potentials PET-MAD-XS and PET-MAD proposed forms of a slab, in two independent searches. They made 58 relaxations and 96 short anneals, over translations of one crystal and over the number of Ir atoms at the interface. DFT's low forms then had 4 anneals of 20 ps on another learned potential. The orientation and the partner's termination were chosen, and not searched. The interface was kept sharp, so mixing and reaction weren't tried. r²SCAN relaxed 8 of the forms. The lowest (on the finer mesh, where several were close), or a more symmetric one within 0.03 eV of it, was closed into the superlattice, whose second interface is as cut. That was relaxed again when shaken, and with the potential's likeliest vacancies and extra Ir atoms. Nothing there was over 0.05 eV lower.", "known_errors": "On the same structures of nine interfaces with small repeats and no magnetic metal, two of them with compound wires, VASP's r²SCAN (with rVV10 for one), on other k-points, gave works of separation within 0.05 J/m², and within 1.4%, of our DFT code's. In 12 interfaces with elemental wires that were drawn at random, and in five on SiO2, further anneals of twice the length, from another seed, found no form over 0.05 eV lower. No conductor's thickness was tested. A real liner is often amorphous, off its formula, oxidised or mixed with the wire, and a small cell has no widely spaced misfit dislocations.", "lab_check": "This sort missed its lab check, of works of adhesion. Differences between pairs were off by 1.35 J/m², or 143% of their measured size. Ours was the weakest of the one to three interfaces that we calculated for a pair. Those are at 0 K, and their bare faces can be far more reactive than real ones, while most measurements were made hot.", "doubts": ["Some of these results are doubtful; see the notes after them."], "works": {"about": "The work of adhesion parts the two materials, and leaves a perfect face of Ir. It's also the work of separation. The last work parts the wire itself, and leaves its 16 nearest atoms in the cell on the partner, in the nearest minimum.", "work_of_adhesion_J_m2": {"r²SCAN": 5.85, "r²SCAN+rVV10": 6.51, "PBEsol": 5.89, "RPBE": 4.98}, "work_of_parting_within_the_wire_J_m2": {"r²SCAN": 3.65, "r²SCAN+rVV10": 4.5, "PBEsol": 4.05, "RPBE": 2.91}, "weaker_cut_by_the_works_of_separation_and_of_parting": {"within the wire": ["r²SCAN", "r²SCAN+rVV10", "PBEsol", "RPBE"]}}, "r²SCAN": {"surface_cells_of_wire_and_partner": [16, 13], "angle_between_their_shortest_lattice_vectors_deg": 13.9, "wire_strain_percent": 0, "partner_principal_strains_percent": [0.8, 0.8], "wire_thickness_A": 13.4, "partner_thickness_A": 9.4, "wire_atoms_in_a_full_layer": 16, "wire_atoms_added_at_the_interface": 0, "wires_outer_layers": [{"atoms": 16, "spacing_from_the_partners_first_layer_A": 2.2}], "pairs_across_the_interface": {"Ir-N": {"shortest_A": 3.36}, "Ir-Ti": {"shortest_A": 2.41, "within_3.61_A": {"pairs_per_nm2": 46.9, "mean_A": 2.88}}}, "layers": {"the wire's first layer": {"Ir": {"atoms": 16, "bader_charge_e": -0.53, "range_of_heights_A": 0.18}}, "the partner's first layer": {"Ti": {"atoms": 13, "bader_charge_e": 1.59, "range_of_heights_A": 0.02}}, "the wire's middle": {"Ir": {"atoms": 32, "bader_charge_e": 0.01}}, "the partner's middle": {"N": {"atoms": 13, "bader_charge_e": -1.82}, "Ti": {"atoms": 26, "bader_charge_e": 1.83}}}, "work_functions_of_the_bare_faces_eV": {"wire": 5.54, "partner, as strained": 4.52}, "sum_of_the_sizes_of_the_atoms_moments_muB": {"joined": 0.0, "parted between the materials": 11.3, "parted within the wire": 0.0}, "with_more_or_fewer_of_the_wires_atoms": {"about": "These are on the relaxations' mesh, with atoms taken from or given to bulk Ir. The search's slabs have only about 8 Å of the wire, with a free face, and could slide and rebuild. The defects began in the wire's first two layers, and were relaxed with the period and the second interface held, so the two can differ.", "lowest_formation_energy_found_in_the_superlattice_eV": {"vacancy": 1.25, "extra atom": 4.65}, "lowest_slab_found_by_atoms_added_eV": {"-1": 1.11, "0": 0.0, "+1": 4.46}}}, "structure": {"about": "The superlattice's repeat, relaxed in r²SCAN, in Å. The interface is at z = 11.39, with the wire below it, and x is the wire's [-101].", "cell": [[10.875, 0.0, 0.0], [-5.437, 9.418, 0.0], [5.437, -3.139, 22.777]], "atoms": ["Ir 5.460 1.570 1.365", "Ir 4.066 3.901 1.365", "Ir 6.781 3.943 1.365", "Ir 2.702 1.569 1.366", "Ir 8.161 1.555 1.366", "Ir 5.443 6.290 1.366", "Ir -4.079 8.657 1.378", "Ir -0.024 1.557 1.378", "Ir 4.098 8.618 1.378", "Ir -2.724 6.324 1.397", "Ir 1.319 3.896 1.397", "Ir 1.400 8.612 1.397", "Ir -1.404 3.922 1.403", "Ir -1.340 8.670 1.403", "Ir 2.739 6.240 1.403", "Ir -0.002 6.277 1.440", "Ir 1.353 0.791 3.589", "Ir 5.444 7.847 3.589", "Ir 9.509 0.776 3.589", "Ir 5.436 3.138 3.591", "Ir 2.714 3.135 3.593", "Ir 6.799 0.783 3.593", "Ir 6.794 5.496 3.593", "Ir -2.719 7.867 3.596", "Ir -0.020 3.129 3.596", "Ir 4.080 0.799 3.596", "Ir 2.734 7.835 3.596", "Ir 4.088 5.481 3.596", "Ir 8.139 3.134 3.596", "Ir -1.373 5.495 3.606", "Ir 0.006 7.856 3.606", "Ir 1.361 5.481 3.606", "Ir -1.365 7.074 5.800", "Ir -0.010 4.699 5.800", "Ir 1.369 7.059 5.800", "Ir 5.454 0.007 5.809", "Ir 2.715 4.687 5.809", "Ir 8.137 4.719 5.809", "Ir 1.354 2.338 5.810", "Ir 8.170 0.003 5.810", "Ir 6.783 7.073 5.810", "Ir 2.719 0.002 5.812", "Ir 4.077 7.058 5.812", "Ir 9.510 2.354 5.812", "Ir 10.873 -0.001 5.815", "Ir 4.080 2.346 5.817", "Ir 6.799 2.360 5.817", "Ir 5.427 4.708 5.817", "Ir -0.002 6.277 7.965", "Ir 1.337 3.885 8.003", "Ir 6.838 -0.785 8.003", "Ir 8.132 6.314 8.003", "Ir 4.114 -0.760 8.008", "Ir 2.721 6.231 8.008", "Ir 9.472 3.943 8.008", "Ir 5.458 1.580 8.028", "Ir 4.075 3.897 8.028", "Ir 6.773 3.937 8.028", "Ir 2.732 1.568 8.040", "Ir 5.428 6.265 8.040", "Ir 8.147 1.581 8.040", "Ir 9.527 -0.806 8.041", "Ir 12.243 -0.764 8.041", "Ir 10.849 1.567 8.041", "Ir 1.298 5.446 10.168", "Ir 0.069 7.819 10.168", "Ir -1.372 5.568 10.168", "Ir 2.757 7.766 10.291", "Ir -2.670 7.923 10.291", "Ir -0.092 3.144 10.291", "Ir 4.150 0.768 10.303", "Ir 4.026 5.436 10.303", "Ir 8.131 3.209 10.303", "Ir 2.668 3.096 10.308", "Ir 6.856 0.762 10.308", "Ir 6.783 5.556 10.308", "Ir 5.436 3.138 10.342", "Ir 5.466 7.864 10.351", "Ir 9.514 0.749 10.351", "Ir 1.327 0.801 10.351", "Ti 2.877 0.731 12.480", "Ti 4.630 6.558 12.480", "Ti 8.800 2.125 12.480", "Ti 3.813 3.648 12.489", "Ti 5.805 1.478 12.489", "Ti 6.688 4.288 12.489", "Ti 7.487 7.187 12.491", "Ti 0.904 2.890 12.491", "Ti 7.916 -0.663 12.491", "Ti 9.644 4.935 12.492", "Ti 4.887 -1.405 12.492", "Ti 1.775 5.884 12.492", "Ti 10.873 -0.001 12.505", "N -1.688 6.705 13.607", "N 0.471 4.603 13.607", "N 1.212 7.523 13.607", "N 9.597 -1.183 13.645", "N 12.535 -0.516 13.645", "N 10.488 1.695 13.645", "N 3.367 5.324 13.664", "N 4.576 0.254 13.664", "N 8.363 3.836 13.664", "N 2.546 2.413 13.674", "N 6.252 6.003 13.674", "N 7.509 0.998 13.674", "N 5.436 3.138 13.698", "Ti -0.002 6.277 14.805", "Ti 7.943 5.541 14.843", "Ti 2.101 4.108 14.843", "Ti 6.263 -0.235 14.843", "Ti 10.053 3.372 14.852", "Ti 2.924 7.019 14.852", "Ti 3.330 -0.978 14.852", "Ti 4.188 1.924 14.858", "Ti 5.008 4.826 14.858", "Ti 7.111 2.664 14.858", "Ti 12.142 1.197 14.867", "Ti 11.276 -1.700 14.867", "Ti 9.200 0.499 14.867", "N 9.623 5.069 16.072", "N 1.669 5.799 16.072", "N 5.014 -1.455 16.072", "N 11.725 2.895 16.085", "N 12.955 -2.187 16.085", "N 7.939 -0.712 16.085", "N 10.873 -0.001 16.091", "N 2.933 0.709 16.097", "N 4.584 6.520 16.097", "N 8.790 2.185 16.097", "N 3.765 3.616 16.110", "N 5.857 1.452 16.110", "N 6.685 4.346 16.110", "Ti 10.470 1.697 17.316", "Ti 12.545 -0.501 17.316", "Ti 9.604 -1.200 17.316", "Ti 0.426 4.590 17.324", "Ti 9.198 6.751 17.324", "Ti 6.683 -1.927 17.324", "Ti 2.509 2.396 17.330", "Ti 6.256 6.043 17.330", "Ti 7.541 0.975 17.330", "Ti 8.366 3.875 17.340", "Ti 3.332 5.307 17.340", "Ti 4.609 0.232 17.340", "Ti 5.436 3.138 17.378", "N -0.002 6.277 18.484", "N 10.056 3.412 18.509", "N 14.237 -1.001 18.509", "N 8.325 -2.415 18.509", "N 2.066 4.091 18.518", "N 6.295 -0.256 18.518", "N 7.945 5.579 18.518", "N 12.149 1.181 18.538", "N 9.211 0.513 18.538", "N 11.258 -1.698 18.538", "N 4.222 1.892 18.575", "N 4.963 4.812 18.575", "N 7.121 2.710 18.575", "Ti 10.873 -0.001 19.678", "Ti 8.822 2.229 19.691", "Ti 2.955 0.660 19.691", "Ti 3.658 3.531 19.691", "Ti 5.984 1.402 19.691", "Ti 6.664 4.481 19.691", "Ti 4.530 6.526 19.691", "Ti 9.620 5.127 19.694", "Ti 5.066 -1.480 19.694", "Ti 1.621 5.767 19.694", "Ti 11.678 2.857 19.702", "Ti 12.946 -2.128 19.702", "Ti 7.995 -0.733 19.702", "Ir 9.544 -0.803 21.832", "Ir 12.232 -0.751 21.832", "Ir 10.843 1.551 21.832", "Ir -0.002 6.277 21.841", "Ir 4.015 -0.765 21.875", "Ir 2.766 6.319 21.875", "Ir 9.526 3.860 21.875", "Ir 1.407 3.979 21.879", "Ir 6.721 -0.771 21.879", "Ir 8.178 6.206 21.879", "Ir 2.676 1.650 21.891", "Ir 5.526 6.272 21.891", "Ir 8.104 1.493 21.891", "Ir 5.365 1.597 22.014", "Ir 4.136 3.970 22.014", "Ir 6.806 3.848 22.014"]}, "notes_on_the_results": {"doubts": ["For the cell that is parted in the wire our DFT code warned of unconfirmed_nonmagnetic_state (in r²SCAN)."]}, "run_times": ["search for the interface's forms with the learned potentials PET-MAD-XS and PET-MAD, 2 runs (155 atoms): 935 to 1,199 s each on 16 vCPUs (AMD EPYC).", "r²SCAN relaxation of a bulk crystal, in our DFT code, 2 runs (4 to 8 atoms): 11 to 16 s each on 8 vCPUs (AMD EPYC).", "r²SCAN relaxation, in our DFT code, 16 runs (154 to 188 atoms): 16 to 37 s each on one H200.", "anneals by molecular dynamics, and relaxations with a learned potential, and not DFT (155 atoms): 584 s on one shared H100.", "r²SCAN relaxation, in our DFT code, 3 runs (155 to 187 atoms): 13 to 68 s each on one H100.", "r²SCAN single point, in our DFT code, 5 runs (155 to 187 atoms): 10 to 260 s each on one H200.", "r²SCAN single point, in our DFT code, 2 runs (155 to 187 atoms): 16 to 317 s each on one H100.", "search for the second interface's translation with the learned potential PET-MAD (187 atoms): 50 s on 8 vCPUs (AMD EPYC).", "search for vacancies and extra atoms with the learned potential PET-MAD (187 atoms): 311 s on 16 vCPUs (AMD EPYC).", "r²SCAN+rVV10 relaxation of a bulk crystal, in our DFT code (4 atoms): 14 s on 8 vCPUs (AMD EPYC).", "r²SCAN+rVV10 single point, in our DFT code, 3 runs (187 atoms): 64 to 248 s each on one H200.", "PBEsol relaxation of a bulk crystal, in our DFT code (4 atoms): 13 s on 8 vCPUs (AMD EPYC).", "PBEsol single point, in our DFT code, 3 runs (187 atoms): 39 to 111 s each on one H200.", "RPBE relaxation of a bulk crystal, in our DFT code (4 atoms): 10 s on 8 vCPUs (AMD EPYC).", "RPBE single point, in our DFT code, 3 runs (187 atoms): 45 to 136 s each on one H200."]}